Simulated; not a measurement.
{"formula": "Ba7In4Ge9", "space_group": "Fmm2", "property": "orbital make-up of the electronic states", "method": {"name": "r²SCAN, with Löwdin's projections of the states", "program": "our DFT code", "known_error": "In our tests on 61 crystals, our DFT code and VASP agreed within 0.05 eV on a centre and 1 point on a share nine times in ten, but another choice of orbitals often changes a share by 10 to 60% of itself, and typically moves a centre by 0.1 eV, or by 0.3 for an early metal's d and 0.7 for a metal's p."}, "notes": ["Our DFT code projects the states on free atoms' orbitals, made orthogonal by Löwdin's method, and our own script averages over energy, so counts and shares are approximate.", "A shell's centre is the mean energy of the middle 80% of its filled states, over all its element's atoms, and its marks are the means around their 10% and 90% points. Its count includes its share of the bonds, so a formally empty shell has one too.", "Energies are from the Fermi level, and states are counted down to −17 eV. A shell may have gaps between its marks, so its centre is a mean and needn't be a level. Weight in a distant band can pull a mark far out, and the centre too.", "Densities of states are of both spins, and are converged to about 5%, except beside narrow peaks and in dips. Those at the Fermi level are averaged over about 0.1 eV, so beside a steep edge they take in its tail.", "The rest of the states lies in shells that aren't named, such as most elements' outer s, or in no orbital, as between the atoms. Most metals' empty p shells aren't projected on, so their neighbours' counts and shares take in part of that weight.", "The empty d shell of Ba is projected on for the shares, and not for the counts.", "The d shell of Ba is wide enough to take in part of the neighbours' states, so its weight at the Fermi level can be too high.", "These states are calculated without spin–orbit coupling, which would split Ba 5p and In 5p."], "structure": {"cell": {"a": 10.531, "b": 26.718, "c": 8.893}, "sites": [["Ba", "4a", 0, 0, 0], ["Ba", "8b", 0.25, 0.25, 0.0622], ["Ba", "16e", 0.2192, 0.1012, 0.3224], ["In", "8c", 0, 0.0636, 0.6416], ["In", "8c", 0, 0.1997, 0.8189], ["Ge", "4a", 0, 0, 0.3822], ["Ge", "8c", 0, 0.1423, 0.0613], ["Ge", "8c", 0, 0.1585, 0.5529], ["Ge", "8c", 0, 0.2008, 0.2981], ["Ge", "8d", 0.1945, 0, 0.5756]], "relaxed_in": "r²SCAN", "starting_structure": "a guess, made by putting other elements into another crystal's structure, and relaxing or resizing it with learned potentials"}, "values": {"filled_shells": {"Ba 5p": {"electrons_per_atom": 6.0, "centre_eV": -13.94, "lower_mark_eV": -14.2, "upper_mark_eV": -13.6}, "In 5s": {"electrons_per_atom": 1.2, "centre_eV": -5.79, "lower_mark_eV": -9.8, "upper_mark_eV": -2.3}, "In 5p": {"electrons_per_atom": 2.3, "centre_eV": -3.26, "lower_mark_eV": -10.1, "upper_mark_eV": -0.8}, "Ge 4s": {"electrons_per_atom": 1.5, "centre_eV": -8.16, "lower_mark_eV": -10.5, "upper_mark_eV": -4.2}, "Ge 4p": {"electrons_per_atom": 3.3, "centre_eV": -2.28, "lower_mark_eV": -6.7, "upper_mark_eV": -0.6}}, "states_at_the_fermi_level_per_eV_per_atom": 0.5, "mean_states_per_eV_per_atom_in_ranges_from_the_fermi_level": {"−1.5 to 0 eV": 0.5, "−0.3 to 0 eV": 0.47, "0 to 0.3 eV": 0.32, "0 to 1.5 eV": 0.42}, "shares_at_the_fermi_level_percent": {"Ba 5d": 43, "Ge 4p": 38, "In 5p": 9, "Ge 4s": 3, "In 5s": 3, "the rest": 4}, "states_at_the_fermi_level_per_eV_per_atom_of_its_element": {"Ba 5d": 0.61, "In 5s": 0.07, "In 5p": 0.23, "Ge 4s": 0.038, "Ge 4p": 0.43}}, "ground_state": {"method": "r²SCAN", "program": "our DFT code", "energy_above_hull_meV_per_atom": 57, "magnetic_order": "none"}, "notes_on_the_results": {"notes": ["Within 1.5 eV of the Fermi level the density of states, per eV and atom and averaged over about 0.1 eV, is highest (0.87) at the lower end of that range. Within 1.5 eV of the Fermi level it is lowest (0.22) at −0.65 eV."]}, "run_times": {"this_property": ["Our DFT code, r²SCAN single point with density of states, 2 runs (20 atoms, 6×6×6 k-mesh, 10×10×10 k-mesh for the density of states): 8.0 to 8.2 min each on 16 vCPUs (Intel Xeon).", "Of these, the runs added for the analysis of the shells (methods run: r²SCAN) used 2.2 vCPU-hours.", "Of these, the runs added for the analysis of the Fermi level (methods run: r²SCAN) used 2.1 vCPU-hours.", "A calculation may also rest on runs that weren't added for it."]}}